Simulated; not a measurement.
{"formula": "Y2NiRh2Si3", "space_group": "Amm2", "property": "Bader charges", "method": {"name": "r²SCAN, with Bader's analysis of the density", "program": "our DFT code", "known_error": "In our tests on over 100 crystals, our DFT code's and VASP's mean charges of an element differed by 0.01 e in the median, and by about 0.3 e at most, in perchlorates, where our DFT code's match a calculation with all the electrons."}, "notes": ["Sites are numbered by element in the order of the structure's list, and are given only where an element's atoms differ by 0.05 e or more.", "A Bader charge is not an oxidation state: in a salt it's usually smaller, and in an alloy it also counts how the atoms share the space.", "Our own script averages the atoms' charges, and gives any maximum of the density on a bond between two like atoms of a non-metal or metalloid to those atoms.", "Electrons between the atoms, as in an electride, count as an atom's unless the density has a maximum there."], "structure": {"cell": {"a": 4.034, "b": 4.034, "c": 16.609}, "sites": [["Y", "2a", 0, 0, 0], ["Y", "2b", 0.5, 0, 0.2003], ["Ni", "2a", 0, 0, 0.6337], ["Rh", "2a", 0, 0, 0.3491], ["Rh", "2b", 0.5, 0, 0.8495], ["Si", "2a", 0, 0, 0.7699], ["Si", "2b", 0.5, 0, 0.4251], ["Si", "2b", 0.5, 0, 0.5701]], "relaxed_in": "r²SCAN", "starting_structure": "a guess, made by putting other elements into another crystal's structure, and relaxing or resizing it with learned potentials"}, "values": {"mean_charges_e": {"Y": 1.76, "Ni": -1.05, "Rh": -1.07, "Si": -0.11}, "charges_of_unlike_sites_e": {"Si1": 0.29, "Si2": 0.25, "Si3": -0.87}, "mean_basin_volumes_Å3": {"Y": 14.8, "Ni": 18.5, "Rh": 18.9, "Si": 16.4}}, "ground_state": {"method": "r²SCAN", "program": "our DFT code", "energy_above_hull_meV_per_atom": 0, "magnetic_order": "none"}, "run_times": {"this_property": ["Our DFT code, r²SCAN single point with Bader charges (8 atoms, 630 k-points): 54 s on 4 vCPUs (AMD EPYC)."]}}